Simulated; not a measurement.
{"series": "Adsorption of the chlorosilanes on Ge(100)-(2×1), with one SH and one H on each dimer, and every SH on the same side of the row", "what_changes": "the number of Cl", "about": "These values are gathered from the members' own records, and the series may have further members that aren't given here. A pair of members is compared in the methods that have both. The methods disagree on it if two put it in opposite orders, each by more than any stated margin, and it's otherwise too close to tell if one is within that margin. Signs are counted likewise. A percentage is null where the mean size is within the margin. Agreement between methods doesn't show that they're right.", "quantities": [{"quantity": "adsorption energy, in eV", "methods_and_checks": ["Plane-wave PAW DFT, with one adsorbate in a periodic slab's cell. A learned potential proposed the poses, r²SCAN+rVV10 relaxed the best, and the other functionals took its lowest structure, which they relaxed again on metals and left as it was elsewhere, so another form may be lower in them. Each value is for the lowest structure found in which the adsorbate stays whole, counted from the clean slab and the free adsorbate, and is negative for binding. A member that reacted in every start, or in effect in its lowest structure, is missing. Reactions weren't searched for and no barrier was calculated, so a member with no remark on a lower product may be only metastable too. Members can also differ in their cell, as each one's coverage shows, and unlike surfaces in their slab's thickness and in how fully they're ended."], "members": [{"member": "SiH4", "note": "0.8 per nm²; no bond to the surface; its class is unchecked against measurements", "r²SCAN+rVV10": -0.2, "rev-vdW-DF2": -0.17, "RPBE-D3": -0.17, "HSE06-D3": -0.28, "ωB97M-V": -0.25}, {"member": "SiH2Cl2", "note": "0.8 per nm²; no bond to the surface; its class is unchecked against measurements", "r²SCAN+rVV10": -0.38, "rev-vdW-DF2": -0.35, "RPBE-D3": -0.37, "HSE06-D3": -0.51, "ωB97M-V": -0.46}, {"member": "SiCl4", "note": "0.8 per nm²; no bond to the surface; its class is unchecked against measurements", "r²SCAN+rVV10": -0.31, "rev-vdW-DF2": -0.29, "RPBE-D3": -0.32, "HSE06-D3": -0.43, "ωB97M-V": -0.37}], "agreement": {"margin": 0.05, "all methods": {"on_each_member's_sign": {"agree": 3, "disagree": 0}, "on_each_pair's_order": {"agree": 2, "disagree": 0, "too_close_to_tell": 1}}, "rev-vdW-DF2 against r²SCAN+rVV10": {"on_each_member's_sign": {"agree": 3, "disagree": 0}, "on_each_pair's_order": {"agree": 3, "disagree": 0}, "mean_difference": 0.0267, "mean_absolute_difference_as_percent_of_the_mean_size": 9.0, "mean_absolute_difference_in_changes_between_members_as_percent_of_their_mean_size": 5.6}, "RPBE-D3 against r²SCAN+rVV10": {"on_each_member's_sign": {"agree": 3, "disagree": 0}, "on_each_pair's_order": {"agree": 2, "disagree": 0, "too_close_to_tell": 1}, "mean_difference": 0.01, "mean_absolute_difference_as_percent_of_the_mean_size": 5.6, "mean_absolute_difference_in_changes_between_members_as_percent_of_their_mean_size": 22.2}, "HSE06-D3 against r²SCAN+rVV10": {"on_each_member's_sign": {"agree": 3, "disagree": 0}, "on_each_pair's_order": {"agree": 3, "disagree": 0}, "mean_difference": -0.11, "mean_absolute_difference_as_percent_of_the_mean_size": 37.1, "mean_absolute_difference_in_changes_between_members_as_percent_of_their_mean_size": 27.8}, "ωB97M-V against r²SCAN+rVV10": {"on_each_member's_sign": {"agree": 3, "disagree": 0}, "on_each_pair's_order": {"agree": 3, "disagree": 0}, "mean_difference": -0.0633, "mean_absolute_difference_as_percent_of_the_mean_size": 21.3, "mean_absolute_difference_in_changes_between_members_as_percent_of_their_mean_size": 16.7}}}]}